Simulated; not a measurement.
{"formula": "Mg15ZnO16", "space_group": "P4/mmm", "property": "pair of antisites", "of": {"defect": "Mg and Zn on each other's sites", "charge": 0}, "method": {"name": "r²SCAN supercell, relaxed in a fixed cell", "program": "dft", "known_error": "It wasn't checked against measurement; in our tests larger cells changed it by up to 0.52 eV, and may change it by more where the two atoms aren't neighbours or leave their sites."}, "notes": ["Two nearby atoms of unlike elements, from among Mg and Zn, were exchanged in a supercell of 128 atoms that repeats every 11.9 Å, and all atoms were relaxed in the fixed cell.", "Only the neutral defect was calculated, though in a crystal with a gap a charged one may cost less.", "An element's sites are numbered in the order in which the structure lists them.", "The remaining notes are on the crystal's structure and ground state.", "The gap in r²SCAN is typically 20 to 30% too narrow, by our tests."], "structure": {"cell": {"a": 5.952, "c": 8.418}, "sites": [["Mg", "1a", 0, 0, 0], ["Mg", "1b", 0, 0, 0.5], ["Mg", "1c", 0.5, 0.5, 0], ["Mg", "2e", 0, 0.5, 0.5], ["Mg", "2f", 0, 0.5, 0], ["Mg", "8r", 0.25, 0.25, 0.2501], ["Zn", "1d", 0.5, 0.5, 0.5], ["O", "2g", 0, 0, 0.2497], ["O", "2h", 0.5, 0.5, 0.2471], ["O", "4i", 0, 0.5, 0.2504], ["O", "4j", 0.2499, 0.2499, 0], ["O", "4k", 0.2473, 0.2473, 0.5]], "relaxed_in": "r²SCAN", "starting_structure": "a guess, made by putting other elements into another crystal's structure, and relaxing or resizing it with learned potentials"}, "values": {"energy_to_exchange_two_nearby_atoms_eV": -0.01}, "ground_state": {"method": "r²SCAN", "program": "dft", "energy_above_hull_meV_per_atom": 6, "magnetic_order": "none"}, "notes_on_the_results": {"notes": ["The cheapest pair is Mg2–Zn (4.21 Å), whose exchange takes −0.01 eV. Since that is below zero, the crystal is lower with some atoms exchanged than in this order.", "The mean distance to the atoms that were nearest to each site goes from 2.09 to 2.12 Å with Zn on Mg2's site (6 O) and from 2.13 to 2.10 Å with Mg on Zn's site (6 O).", "The crystal's gap in r²SCAN is 5.03 eV, and the swap leaves no level deep in it, and no free electrons or holes. Its filled levels lie up to about 0.2 eV above the valence band.", "A learned potential (PET-OMat) gave DFT its first guesses, and found no other low minimum by pushing the atoms around this pair, leaving aside any in which it goes back. Also relaxed: Mg5–Zn (5.15 Å), at the same energy; Mg6–Zn (2.98 Å), at the same energy; Mg3–Zn (4.21 Å), at the same energy; Mg1–Zn (5.95 Å), 0.01 eV higher; Mg4–Zn (2.98 Å), 0.01 eV higher."]}, "run_times": {"this_property": ["The learned potential PET-OMat, relaxations of a supercell with an antisite pair (128 atoms, 6 defect positions): 45 s on 16 vCPUs (AMD EPYC).", "r²SCAN relaxation in a fixed cell, 7 runs (128 atoms, 2×2×2 k-mesh, 4 steps): 24 to 46 s each on 16 vCPUs, summing to 3.9 min.", "r²SCAN single point, 18 runs (128 atoms): from 26 s to 96 s (both of those: 2×2×2 k-mesh, spin-polarised) on 16 vCPUs, summing to 17 min.", "r²SCAN single point, 2 runs (32 atoms): 15 s (32 k-points) and 19 s (64 k-points) on 4 vCPUs (Intel Xeon).", "Together these used 5.8 vCPU-hours.", "Its runs, timed or not, include those on the perfect crystal."]}}